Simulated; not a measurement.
{"series": "Selective deposition: Mo(CO)₆ [hexacarbonylmolybdenum] on a layer of pyrrole on each surface", "what_changes": "the surface", "about": "These values are gathered from the members' own records, and the series may have further members that aren't given here. A pair of members is compared in the methods that have both. The methods disagree on it if two put it in opposite orders, each by more than any stated margin, and it's otherwise too close to tell if one is within that margin. Signs are counted likewise. A percentage is null where the mean size is within the margin. Agreement between methods doesn't show that they're right.", "quantities": [{"quantity": "the whole precursor's adsorption energy on the full layer, in eV", "methods_and_checks": ["Plane-wave PAW DFT on slabs in the DFT code. Learned potentials proposed the structures, r²SCAN+rVV10 converged them, and any other method is a single point on those. Energies have no zero-point terms. Each member has the fastest of its searched reactions, by transition-state theory at 250 °C and 10 Pa, so the sort can change along the series. A product can fall back until its by-product leaves, or until a further step uses it up, which is assumed to take a second. An H atom that splits off an arriving molecule on a metal is assumed not to return. The layer is one packing in a small periodic cell, on an ideal slab, and a missing molecule repeats in every cell. A real layer has a range of gaps, and boundaries and dirt, and can spread aside to make room. A co-reactant can also change it, as by hydrolysing a silane's remaining ligands. So these numbers don't say whether a real film grows. No barrier in a layer has been checked against a measurement. Forty cases on layers were searched again, from another seed and with twice the effort. In r²SCAN+rVV10, 76 bound states moved by 0.06 eV on average (5% of the binding), and three were lower by 0.2 to 0.9 eV. 126 reactions' tops moved by 0.15 eV (13% of their mean distance from the gas's level): 12 were lower by 0.2 to 1.3 eV, and 14 higher by 0.2 to 1.0. So the fastest rate at 250 °C moved over a hundredfold on 17 of 75 faces. Both searches share their potentials and their rules for sites, and can miss the same path. These are calculated steps on ideal slabs, and no forecast of whether or where a film grows, even where the methods agree. A rule that we built on such steps called 22 of 50 published cases of selective deposition rightly (44%), where always saying “no selectivity” gets 25."], "members": [{"member": "bare Mo(110)", "r²SCAN+rVV10": -0.6, "rev-vdW-DF2": -0.48, "optB88-vdW": -0.7}, {"member": "bare TiN(100)", "r²SCAN+rVV10": -0.67, "rev-vdW-DF2": -0.33, "optB88-vdW": -0.71}, {"member": "bare W(110)", "r²SCAN+rVV10": -0.68, "rev-vdW-DF2": -0.55, "optB88-vdW": -0.8}], "agreement": {"margin": 0.1, "all methods": {"on_each_member's_sign": {"agree": 3, "disagree": 0}, "on_each_pair's_order": {"agree": 0, "disagree": 0, "too_close_to_tell": 3}}, "rev-vdW-DF2 against r²SCAN+rVV10": {"on_each_member's_sign": {"agree": 3, "disagree": 0}, "on_each_pair's_order": {"agree": 0, "disagree": 0, "too_close_to_tell": 3}, "mean_difference": 0.197, "mean_absolute_difference_as_percent_of_the_mean_size": 30.3, "mean_absolute_difference_in_changes_between_members_as_percent_of_their_mean_size": null}, "optB88-vdW against r²SCAN+rVV10": {"on_each_member's_sign": {"agree": 3, "disagree": 0}, "on_each_pair's_order": {"agree": 0, "disagree": 0, "too_close_to_tell": 3}, "mean_difference": -0.0867, "mean_absolute_difference_as_percent_of_the_mean_size": 13.3, "mean_absolute_difference_in_changes_between_members_as_percent_of_their_mean_size": null}}}, {"quantity": "the energy of the fastest reaction's top on the full layer, from the reactants, in eV", "methods_and_checks": ["Plane-wave PAW DFT on slabs in the DFT code. Learned potentials proposed the structures, r²SCAN+rVV10 converged them, and any other method is a single point on those. Energies have no zero-point terms. Each member has the fastest of its searched reactions, by transition-state theory at 250 °C and 10 Pa, so the sort can change along the series. A product can fall back until its by-product leaves, or until a further step uses it up, which is assumed to take a second. An H atom that splits off an arriving molecule on a metal is assumed not to return. The layer is one packing in a small periodic cell, on an ideal slab, and a missing molecule repeats in every cell. A real layer has a range of gaps, and boundaries and dirt, and can spread aside to make room. A co-reactant can also change it, as by hydrolysing a silane's remaining ligands. So these numbers don't say whether a real film grows. No barrier in a layer has been checked against a measurement. Forty cases on layers were searched again, from another seed and with twice the effort. In r²SCAN+rVV10, 76 bound states moved by 0.06 eV on average (5% of the binding), and three were lower by 0.2 to 0.9 eV. 126 reactions' tops moved by 0.15 eV (13% of their mean distance from the gas's level): 12 were lower by 0.2 to 1.3 eV, and 14 higher by 0.2 to 1.0. So the fastest rate at 250 °C moved over a hundredfold on 17 of 75 faces. Both searches share their potentials and their rules for sites, and can miss the same path. These are calculated steps on ideal slabs, and no forecast of whether or where a film grows, even where the methods agree. A rule that we built on such steps called 22 of 50 published cases of selective deposition rightly (44%), where always saying “no selectivity” gets 25."], "members": [{"member": "bare Mo(110)", "note": "[C₄H₄N]* + Mo(CO)₆ → [C₄H₄N]Mo(CO)₅* + CO, where the inhibitor's group is in square brackets.", "r²SCAN+rVV10": 0.43, "rev-vdW-DF2": 0.58, "optB88-vdW": 0.33}, {"member": "bare TiN(100)", "note": "[C₄H₄N]* + Mo(CO)₆ → [C₄H₄N]Mo(CO)₅* + CO, where the inhibitor's group is in square brackets. Somewhere on its path other bonds changed too, or an inhibitor was pushed up.", "r²SCAN+rVV10": 0.6, "rev-vdW-DF2": 0.89, "optB88-vdW": 0.51}, {"member": "bare W(110)", "note": "Mo(CO)₆ → Mo(CO)₅* + CO*. Somewhere on its path inhibitors have moved across the face, with no barrier calculated for that.", "r²SCAN+rVV10": 1.04, "rev-vdW-DF2": 1.2, "optB88-vdW": 0.93}], "agreement": {"margin": 0.1, "all methods": {"on_each_member's_sign": {"agree": 3, "disagree": 0}, "on_each_pair's_order": {"agree": 3, "disagree": 0}}, "rev-vdW-DF2 against r²SCAN+rVV10": {"on_each_member's_sign": {"agree": 3, "disagree": 0}, "on_each_pair's_order": {"agree": 3, "disagree": 0}, "mean_difference": 0.2, "mean_absolute_difference_as_percent_of_the_mean_size": 29.0, "mean_absolute_difference_in_changes_between_members_as_percent_of_their_mean_size": 23.0}, "optB88-vdW against r²SCAN+rVV10": {"on_each_member's_sign": {"agree": 3, "disagree": 0}, "on_each_pair's_order": {"agree": 3, "disagree": 0}, "mean_difference": -0.1, "mean_absolute_difference_as_percent_of_the_mean_size": 14.5, "mean_absolute_difference_in_changes_between_members_as_percent_of_their_mean_size": 3.3}}}, {"quantity": "the whole precursor's adsorption energy on the layer with one molecule missing, in eV", "methods_and_checks": ["Plane-wave PAW DFT on slabs in the DFT code. Learned potentials proposed the structures, r²SCAN+rVV10 converged them, and any other method is a single point on those. Energies have no zero-point terms. Each member has the fastest of its searched reactions, by transition-state theory at 250 °C and 10 Pa, so the sort can change along the series. A product can fall back until its by-product leaves, or until a further step uses it up, which is assumed to take a second. An H atom that splits off an arriving molecule on a metal is assumed not to return. The layer is one packing in a small periodic cell, on an ideal slab, and a missing molecule repeats in every cell. A real layer has a range of gaps, and boundaries and dirt, and can spread aside to make room. A co-reactant can also change it, as by hydrolysing a silane's remaining ligands. So these numbers don't say whether a real film grows. No barrier in a layer has been checked against a measurement. Forty cases on layers were searched again, from another seed and with twice the effort. In r²SCAN+rVV10, 76 bound states moved by 0.06 eV on average (5% of the binding), and three were lower by 0.2 to 0.9 eV. 126 reactions' tops moved by 0.15 eV (13% of their mean distance from the gas's level): 12 were lower by 0.2 to 1.3 eV, and 14 higher by 0.2 to 1.0. So the fastest rate at 250 °C moved over a hundredfold on 17 of 75 faces. Both searches share their potentials and their rules for sites, and can miss the same path. These are calculated steps on ideal slabs, and no forecast of whether or where a film grows, even where the methods agree. A rule that we built on such steps called 22 of 50 published cases of selective deposition rightly (44%), where always saying “no selectivity” gets 25."], "members": [{"member": "bare Mo(110)", "r²SCAN+rVV10": -0.57, "rev-vdW-DF2": -0.35, "optB88-vdW": -0.57}, {"member": "bare TiN(100)", "r²SCAN+rVV10": -1.18, "rev-vdW-DF2": -0.88, "optB88-vdW": -1.21}, {"member": "bare W(110)", "r²SCAN+rVV10": -0.93, "rev-vdW-DF2": -0.74, "optB88-vdW": -1.0}], "agreement": {"margin": 0.1, "all methods": {"on_each_member's_sign": {"agree": 3, "disagree": 0}, "on_each_pair's_order": {"agree": 3, "disagree": 0}}, "rev-vdW-DF2 against r²SCAN+rVV10": {"on_each_member's_sign": {"agree": 3, "disagree": 0}, "on_each_pair's_order": {"agree": 3, "disagree": 0}, "mean_difference": 0.237, "mean_absolute_difference_as_percent_of_the_mean_size": 26.5, "mean_absolute_difference_in_changes_between_members_as_percent_of_their_mean_size": 18.0}, "optB88-vdW against r²SCAN+rVV10": {"on_each_member's_sign": {"agree": 3, "disagree": 0}, "on_each_pair's_order": {"agree": 3, "disagree": 0}, "mean_difference": -0.0333, "mean_absolute_difference_as_percent_of_the_mean_size": 3.7, "mean_absolute_difference_in_changes_between_members_as_percent_of_their_mean_size": 11.5}}}, {"quantity": "the energy of the fastest reaction's top on the layer with one molecule missing, from the reactants, in eV", "methods_and_checks": ["Plane-wave PAW DFT on slabs in the DFT code. Learned potentials proposed the structures, r²SCAN+rVV10 converged them, and any other method is a single point on those. Energies have no zero-point terms. Each member has the fastest of its searched reactions, by transition-state theory at 250 °C and 10 Pa, so the sort can change along the series. A product can fall back until its by-product leaves, or until a further step uses it up, which is assumed to take a second. An H atom that splits off an arriving molecule on a metal is assumed not to return. The layer is one packing in a small periodic cell, on an ideal slab, and a missing molecule repeats in every cell. A real layer has a range of gaps, and boundaries and dirt, and can spread aside to make room. A co-reactant can also change it, as by hydrolysing a silane's remaining ligands. So these numbers don't say whether a real film grows. No barrier in a layer has been checked against a measurement. Forty cases on layers were searched again, from another seed and with twice the effort. In r²SCAN+rVV10, 76 bound states moved by 0.06 eV on average (5% of the binding), and three were lower by 0.2 to 0.9 eV. 126 reactions' tops moved by 0.15 eV (13% of their mean distance from the gas's level): 12 were lower by 0.2 to 1.3 eV, and 14 higher by 0.2 to 1.0. So the fastest rate at 250 °C moved over a hundredfold on 17 of 75 faces. Both searches share their potentials and their rules for sites, and can miss the same path. These are calculated steps on ideal slabs, and no forecast of whether or where a film grows, even where the methods agree. A rule that we built on such steps called 22 of 50 published cases of selective deposition rightly (44%), where always saying “no selectivity” gets 25."], "members": [{"member": "bare Mo(110)", "note": "No further reaction was searched, since in the learned potential the precursor reacts freely with the face itself. The products of scission of its Mo–CO bond didn't keep their bonds as DFT relaxed them."}, {"member": "bare TiN(100)", "note": "[C₄H₄N]* + Mo(CO)₆ → [C₄H₄N]Mo(CO)₅* + CO, where the inhibitor's group is in square brackets. Its top is a constrained structure, and no saddle.", "r²SCAN+rVV10": 0.33, "rev-vdW-DF2": 0.74, "optB88-vdW": 0.39}, {"member": "bare W(110)", "note": "Mo(CO)₆ → Mo(CO)₅* + CO*. Its top is a constrained structure, and no saddle.", "r²SCAN+rVV10": -0.46, "rev-vdW-DF2": -0.12, "optB88-vdW": -0.2}], "agreement": {"margin": 0.1, "all methods": {"on_each_member's_sign": {"agree": 2, "disagree": 0}, "on_each_pair's_order": {"agree": 1, "disagree": 0}}, "rev-vdW-DF2 against r²SCAN+rVV10": {"on_each_member's_sign": {"agree": 2, "disagree": 0}, "on_each_pair's_order": {"agree": 1, "disagree": 0}, "mean_difference": 0.375, "mean_absolute_difference_as_percent_of_the_mean_size": 94.9, "mean_absolute_difference_in_changes_between_members_as_percent_of_their_mean_size": 8.9}, "optB88-vdW against r²SCAN+rVV10": {"on_each_member's_sign": {"agree": 2, "disagree": 0}, "on_each_pair's_order": {"agree": 1, "disagree": 0}, "mean_difference": 0.16, "mean_absolute_difference_as_percent_of_the_mean_size": 40.5, "mean_absolute_difference_in_changes_between_members_as_percent_of_their_mean_size": 25.3}}}]}